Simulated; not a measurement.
{"formula": "Hf4Rh12P", "space_group": "Im-3m", "property": "plasma frequency and Fermi velocity", "method": {"name": "r²SCAN", "program": "The DFT code and BoltzTraP2 26.3.1", "known_error": "In our tests on 28 metals, its plasma frequencies missed the measured ones by 13% in the median and were mostly too high, most of all in the magnets Fe and FeSn, at 1.7 and 2.6 times the measured."}, "notes": ["BoltzTraP2 interpolated the bands from 3654 irreducible k-points. The sums over the Fermi surface are at 300 K, without spin–orbit coupling. The plasma frequency is Drude's, unscreened. All electrons are taken to have one mean free path λ, which isn't calculated. Correlations that make electrons heavier are left out."], "values": {"plasma_frequency_eV": 3.89, "rms_fermi_velocity_1e5_m_per_s": 3.37, "resistivity_times_mean_free_path_1e-16_ohm_m2": 12.8}, "structure": {"cell": {"a": 8.001}, "sites": [["Hf", "8c", 0.25, 0.25, 0.25], ["Rh", "12d", 0.25, 0, 0.5], ["Rh", "12e", 0.2717, 0, 0], ["P", "2a", 0, 0, 0]], "relaxed_in": "r²SCAN", "starting_structure": "a guess, made by putting other elements into another crystal's structure, and relaxing or resizing it with learned potentials"}, "ground_state": {"method": "r²SCAN", "program": "dft", "energy_above_hull_meV_per_atom": 0, "magnetic_order": "none"}, "notes_on_the_results": {"notes": ["On their own k-mesh, these sums have 0.77 states per eV and atom at the Fermi level."]}, "run_times": {"this_property": ["r²SCAN single point with band energies (17 atoms, 6×6×6 k-mesh, bands at 20 k-points): 26 s on 4 vCPUs (Intel Xeon).", "r²SCAN single point with band energies, 18 runs (17 atoms, 6×6×6 k-mesh): from 8 s (bands at 47 k-points) to 90 s (bands at 665 k-points) on 16 vCPUs, summing to 14 min.", "BoltzTraP2, band interpolation and Boltzmann transport, 6 runs (17 atoms, 8 bands): from 3 s (20 irreducible k-points) to 31 s (1,330 irreducible k-points) on 4 vCPUs, summing to 59 s.", "BoltzTraP2, band interpolation and Boltzmann transport (17 atoms, 8 bands, 3,654 irreducible k-points): 2.4 min on 32 vCPUs (AMD EPYC).", "Together these used 5.2 vCPU-hours."]}}